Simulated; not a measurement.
{"property": "cleavage", "host": "SiC", "host_structure": "4H", "plane": "(0 0 0 1)", "series": ["The cleavage of 4H-SiC", "The cleavage of 4H crystals on (0 0 0 1)"], "definition": "The work of separation is the energy to part the crystal at a cut, per unit area, and so is the sum of the two new faces' energies. The rigid one moves the two sides apart with no atom relaxed, and the traction is its slope with the opening. The cut is the one with the lowest relaxed work that was found in the plane's own cell, and the lowest work also counts any wider cell that was searched. Griffith's toughness is the stress intensity at which a sharp mode-I crack on this plane releases the lowest work, by anisotropic elasticity in plane strain. It is given as a range over the directions of the crack's front. It leaves out lattice trapping and plastic flow, so a ductile metal's real toughness is far higher. The z axis is the plane's normal, so a slab's upper face is (0 0 0 1).", "method": "r²SCAN in VASP 6.6.1 (a patched build), on 16 atoms that are 20.1 Å thick, in a cell of 3.08 × 3.08 Å at 60°, with about 12.5 Å of vacuum once they're apart. The learned potential PET-MAD ranked 6 cuts of the plane's own cell, and searched the lowest for other forms, in 124 relaxations from shakes and bursts of heat. It searched 1 doubled cell and the 2×2 one likewise, for reconstructions and stepped cuts, in 3580 more. r²SCAN then relaxed the starts that are listed, and every value and structure here is DFT's. No atom was added or removed, and a reconstruction of a longer period would be missed. Proposed forms in which a layer peels off were left out, since in a metastable crystal they begin another phase. So were clean faces on which the search's heat or hard shakes had put an atom on another element's site, or sunk one metal below another, which takes diffusion. The slab's middle, with 4 of its atoms, was held as in the crystal. The rest was relaxed on 64 k-points, and the energy is on 144 k-points, with Gaussian smearing of 0.1 eV and, where its faces differ, a dipole correction. A relaxation had that only if the slab has a gap and its two vacuum levels differ by over 1 eV. The closed cell has the same points in the plane, and its cut was opened by lengthening its third vector, with fewer points along that as it opens. All values are from plane waves to 600 eV and the PAW datasets Si and C_GW_new. Stresses were corrected for the basis's Pulay stress. Moments, parallel on each face, were tried on the atoms that lose bonds, in the rigid cut and in any low slab with a gap under 0.6 eV. A magnetic state is given if it's over 4 meV lower, so where moments are just setting in, a traction can be too high by a few per cent of the peak. PBEsol and r²SCAN+rVV10 repeated the key energies, and the traction at r²SCAN's peak, as single points on its structures, strained to their own lattices, but for r²SCAN+rVV10, which is on r²SCAN's. HSE06 repeated the relaxed work on the unstrained structures and 25 k-points, with r²SCAN's change to the finer mesh added. The other functionals had the starting moments of r²SCAN's magnetic states, and tried no others. Bader's charges are from critic2. Neighbours are listed out to 2.30 Å, or to 1.22 times the nearest one's distance if that is more, and gaps are those on the k-mesh. There is no spin–orbit coupling, zero-point motion or temperature.", "known_errors": "On the cases calculated so far, the main method missed its check against published measurements, most of them taken from abstracts or at second hand: Griffith's toughness was off by 31% (0.18 MPa√m) at the median of 37 measured planes of brittle crystals, and too low in 25, and the order was right in 92% of the pairs whose measurements differ by over 30%. The plane of lowest toughness was one that is seen to cleave most readily in 36 of 47 crystals. In a sample of planes, a finer k-mesh or a thicker slab moved the work by under 1%, but by 3% where a face reconstructs deeply. Single points in a second code, our DFT code, on the same structures gave most works within 2%, and all within about 4%. With dispersion a slab still attracts its images: twice the vacuum raised such functionals' works by up to 0.013 J/m², which is 3% of a layered crystal's. A harder search of the wider cells was then added wherever a wider form competes, except in metallic elements, but such a plane may have a still lower one. The traction is that of the cut of the lowest rigid work, and on the learned potential another cut's peak is over 10% lower in 4% of planes.", "doubts": ["The cut's two faces differ, and charge or a field can pass between them through so thin a slab. The work may then depend on its thickness."], "rigid_work_of_separation_J_per_m2": {"r2SCAN": 7.5, "PBEsol": 7.9, "r2SCAN+rVV10": 7.95}, "relaxed_work_of_separation_J_per_m2": {"r2SCAN": 6.99, "PBEsol": 7.4, "r2SCAN+rVV10": 7.44, "HSE06": 7.22}, "agreement_on_the_lowest_work": "The methods span 0.45 J/m², or 6% of their mean size.", "peak_traction_GPa": {"r2SCAN": 57.3, "PBEsol": 55.6, "r2SCAN+rVV10": 58.2}, "agreement_on_the_traction": "The methods span 2.6 GPa, or 5% of their mean size.", "opening_at_the_peak_r2SCAN_ang": 0.52, "Griffith_toughness_r2SCAN_MPa_sqrt_m": [1.87, 1.87], "stiffness_along_the_normal_r2SCAN_GPa": 578, "cut": {"bonds_broken_in_the_cell": "1 Si–C of 1.89 Å", "outermost_atoms": "1 Si on the upper face and 1 C on the lower", "gap_between_its_atomic_planes_ang": 1.89, "bonds_broken_per_nm2": 12.2, "rigid_work_per_broken_bond_r2SCAN_eV": 3.84}, "perfect_crystal_r2SCAN": {"space_group": "P6_3mc (186)", "conventional_cell_to_which_the_indices_refer": {"a_ang": 3.076, "c_ang": 10.073, "gamma": 120.0}, "gap_eV": 2.61, "atoms": [{"element": "C", "neighbours_ang": "3 Si at 1.882, 1 Si at 1.894", "bader_charge_e": -2.76}, {"element": "Si", "neighbours_ang": "4 C at 1.884", "bader_charge_e": 2.76}]}, "rigid_opening_r2SCAN": {"columns": ["opening_ang", "energy_J_per_m2", "traction_GPa", "gap_eV", "largest_moment_muB"], "rows": ["0 | 0.0 | 0.04 | 2.61 | –", "0.15 | 0.293 | 35.1 | 2.46 | –", "0.3 | 0.956 | 51.1 | 2.16 | –", "0.45 | 1.774 | 56.8 | 1.86 | –", "0.52 | 2.174 | 57.3 | 1.73 | –", "0.6 | 2.631 | 56.9 | 1.58 | –", "0.8 | 3.732 | 52.8 | 1.27 | –", "1.05 | 4.962 | 45.4 | 0.94 | –", "1.4 | 6.236 | 24.5 | 0.65 | 0.29", "1.9 | 6.994 | 8.84 | 0.79 | 0.4", "2.6 | 7.344 | 2.66 | 0.52 | 0.44", "3.6 | 7.47 | 0.55 | 0.32 | 0.45", "apart | 7.498 | – | 0.14 | 0.45"]}, "starts_on_the_coarser_mesh_r2SCAN": [{"start": "the rigid cut", "cut": {"bonds_broken_in_the_cell": "1 Si–C of 1.89 Å", "outermost_atoms": "1 Si on the upper face and 1 C on the lower", "gap_between_its_atomic_planes_ang": 1.89}, "work_J_per_m2": 8.65}, {"start": "the rigid cut", "work_J_per_m2": 8.59}, {"start": "a trial of moments", "cut": {"bonds_broken_in_the_cell": "1 Si–C of 1.89 Å", "outermost_atoms": "1 Si on the upper face and 1 C on the lower", "gap_between_its_atomic_planes_ang": 1.89}, "work_J_per_m2": 7.08}, {"start": "a trial of moments", "work_J_per_m2": 6.99, "ended": "as the one given"}, {"start": "a shake of the best", "work_J_per_m2": 6.99}, {"start": "the potential's lowest", "cells": 4, "work_J_per_m2": 7.26}, {"start": "the potential's lowest", "cells": 2, "work_J_per_m2": 7.78}, {"start": "the potential's lowest", "cells": 4, "cut": "another, which is stepped", "work_J_per_m2": 7.67}, {"start": "the potential's lowest", "cells": 2, "work_J_per_m2": 7.05}], "relaxed_slab_r2SCAN": {"slab_gap_eV": 0.0, "work_function_eV": {"upper_face": 5.21, "lower_face": 4.77}, "moment_muB_per_cell": 1.97, "outermost_atoms_of_the_upper_face": [{"element": "Si", "depth_ang": 0.0, "moved_outwards_ang": -0.01, "moved_sideways_ang": 0.0, "neighbours_ang": "3 C at 1.879", "bader_charge_e": 2.06, "moment_muB": 0.27}, {"element": "C", "depth_ang": 0.61, "moved_outwards_ang": 0.01, "moved_sideways_ang": 0.0, "neighbours_ang": "3 Si at 1.879, 1 Si at 1.896", "bader_charge_e": -2.74, "moment_muB": 0.09}], "outermost_atoms_of_the_lower_face": [{"element": "C", "depth_ang": 0.0, "moved_outwards_ang": -0.16, "moved_sideways_ang": 0.0, "neighbours_ang": "3 Si at 1.826", "bader_charge_e": -2.21, "moment_muB": 0.43}, {"element": "Si", "depth_ang": 0.42, "moved_outwards_ang": 0.04, "moved_sideways_ang": 0.0, "neighbours_ang": "3 C at 1.826, 1 C at 1.942", "bader_charge_e": 2.8, "moment_muB": -0.04}, {"element": "C", "depth_ang": 2.37, "moved_outwards_ang": -0.01, "moved_sideways_ang": 0.0, "neighbours_ang": "3 Si at 1.879, 1 Si at 1.942", "bader_charge_e": -2.68, "moment_muB": 0.1}], "structure": {"cell_ang": [[3.076, 0.0, 0.0], [1.538, 2.664, 0.0], [0.0, 0.0, 30.8]], "atoms_ang": ["C -1.538 0.888 6.409", "Si 0.000 0.000 6.832", "C 0.000 0.000 8.774", "Si -1.538 -0.888 9.389", "C -1.538 -0.888 11.288", "Si 0.000 0.000 11.909", "C 0.000 0.000 13.798", "Si -1.538 0.888 14.429", "C -1.538 0.888 16.323", "Si 0.000 0.000 16.947", "C 0.000 0.000 18.836", "Si -1.538 -0.888 19.466", "C -1.538 -0.888 21.362", "Si 0.000 0.000 21.984", "C 0.000 0.000 23.880", "Si -1.538 0.888 24.492"]}}, "run_times": ["r²SCAN relaxation of the crystal, in VASP (8 atoms): 276 s on 16 vCPUs (AMD EPYC).", "a search of cuts and their faces on the learned potential PET-MAD (16 atoms): 261 s on 16 vCPUs (AMD EPYC).", "r²SCAN relaxation of a slab, in VASP, 7 runs (16 to 32 atoms): 413 to 2,981 s each on 16 vCPUs (AMD EPYC, Intel Xeon).", "r²SCAN relaxation of a slab, from a shake, in VASP (16 atoms): 2,212 s on 16 vCPUs (AMD EPYC).", "r²SCAN single point of a slab, in VASP, 6 runs (16 atoms): 109 to 683 s each on 16 vCPUs (AMD EPYC, Intel Xeon).", "r²SCAN single point of the closed cell, in VASP, 2 runs (16 atoms): 57 to 101 s each on 16 vCPUs (AMD EPYC, Intel Xeon).", "r²SCAN single point of a partly opened cut, in VASP, 11 runs (16 atoms): 83 to 324 s each on 16 vCPUs (AMD EPYC).", "PBEsol relaxation of the crystal, in VASP (8 atoms): 67 s on 16 vCPUs (AMD EPYC).", "PBEsol single point of the closed cell, in VASP (16 atoms): 34 s on 16 vCPUs (AMD EPYC).", "PBEsol single point of a slab, in VASP, 3 runs (16 atoms): 161 to 176 s each on 16 vCPUs (AMD EPYC, Intel Xeon).", "PBEsol single point of a partly opened cut, in VASP (16 atoms): 37 s on 16 vCPUs (AMD EPYC).", "r²SCAN+rVV10 single point of the closed cell, in VASP (16 atoms): 70 s on 16 vCPUs (AMD EPYC).", "r²SCAN+rVV10 single point of a slab, in VASP, 2 runs (16 atoms): 791 to 1,935 s each on 16 vCPUs (AMD EPYC, Intel Xeon).", "r²SCAN+rVV10 single point of a partly opened cut, in VASP (16 atoms): 138 s on 16 vCPUs (AMD EPYC).", "HSE06 single point of the closed cell, in VASP (16 atoms): 179 s on 32 vCPUs (AMD EPYC).", "HSE06 single point of a slab, in VASP, 2 runs (16 atoms): 714 to 1,769 s each on 32 vCPUs (AMD EPYC).", "a search of faces in a wider cell on the learned potential PET-MAD, 4 runs (32 to 64 atoms): 1,517 to 7,585 s each on 16 vCPUs (AMD EPYC).", "r²SCAN relaxation of a slab, in VASP, 3 runs (64 atoms): 1,604 to 4,189 s each on 32 vCPUs (AMD EPYC).", "r²SCAN trial of moments, in VASP, 2 runs (32 atoms): 519 to 773 s each on 16 vCPUs (AMD EPYC, Intel Xeon).", "r²SCAN trial of moments, in VASP (64 atoms): 1,726 s on 32 vCPUs (Intel Xeon).", "r²SCAN phonons and stiffness of the unstrained crystal, in VASP (32 atoms): 1,059 s on 32 vCPUs (Intel Xeon)."]}